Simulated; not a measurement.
{"material": "Pm-3m MgAu(100) on P4₂/mnm RuIn₃(100)", "family": "metals on semiconductors and insulators", "design": {"substrate": "RuIn3", "film": "MgAu", "fit": 1}, "method": "One abrupt interface between two stoichiometric slabs in vacuum, at 0 K, with the film strained to the substrate. Indices are on the axes of each space group's standard setting. Each crystal was relaxed beforehand in r²SCAN+rVV10 in VASP. The learned potential PET-MAD ranked its faces and endings, and with D3 chose the arrangement, and but for magnetic metals and some other magnets set the film's thinning and inner displacements and each slab's far face, which DFT holds as they are. r²SCAN+rVV10 in our DFT code (PAW, 480 eV, dipole correction) relaxed up to 6 Å on each side of the interface, and the same atoms of each slab alone, for up to three pairs of endings. The values are those of the pair with the highest work of separation less the cost of its two cuts, which is the potential's less what the bare slabs gain in DFT. Band edges are those of the unstrained bulk crystals in HSE06, plus any spin–orbit shift from r²SCAN in VASP, lined up by the atoms' potentials in each slab's middle, and followed to the interface along any field there.", "check_against_measurements": {"summary": "The barriers were compared with published measurements on 249 pairs, whatever face was measured and with a pair's two barriers related by its measured gap, and were 0.45 eV off for electrons and 0.53 for holes (root mean square), with the largest misses on wide gaps. Their differences between two substrates under one metal beat predicting none, though for electrons only narrowly without the gaps of over 5 eV, but those between two metals on one substrate didn't: they were 0.44 eV off against 0.38, though 70% of those measured at 0.2 eV or more had the right sign. The works were compared with those of 62 pairs, mostly from liquid drops on ceramics or glass and then raised by 28% (the median by which the solid metals' calculated surface energies exceed their liquids' measured surface tensions), and were 0.76 J/m² too high on average, most of all on nitrides, SiC and diamond, and their differences were worse than predicting none (1.04 against 0.54 J/m²). The dipole is unchecked. Where two metals' barriers were calculated to differ by 0.65 eV or more, the measured difference was typically a third of that, so a ranking of metals is the calculation's, and may not hold in real contacts. The 25 electron barriers that were calculated at 0.6 eV or less, with 1.5 eV or more for holes, were 0.5 eV too low on average. About a fifth of the library was added after this comparison: most of its magnets, ordered alloys and semimetals, every crystal of over 24 atoms, and those with Pr, Nd or a noble gas. Eleven electron barriers with those metals, seven of them Cr's, were then 0.77 eV off, or 0.43 without Cr on BN, which was 2.2 eV too low. Three more were stopped unfinished.", "properties": {"electron barrier": {"bar": "missed, with an error in a change of substrate of 0.63 eV, against a bar of 0.40 and 1.31 for predicting no change", "least_change_taken_as_resolved": "0.65 eV"}, "hole barrier": {"bar": "missed, with an error in a change of substrate of 0.80 eV, against a bar of 0.40 and 1.71 for predicting no change", "least_change_taken_as_resolved": "0.8 eV"}}, "failed": {"a barrier's change between two metals on one substrate": "an error of 0.44 eV, against a bar of 0.40 and 0.38 for predicting no change", "work of separation": "an error in a change of 1.04 J/m², against a bar of 0.45 and 0.54 for predicting no change"}}, "known_limit": "Against measurements of liquid metals on crystals with a gap, this method's works of separation did worse than predicting no change. They are those of ideal, clean faces, and can be many times the measured ones, above all on diamond, SiC and nitrides.", "warnings": ["Nothing tests how far the two crystals would react in time, or whether this interface could be grown. Other faces, endings or oxygen contents can give very different values."], "caution": "Some of these results are doubtful; see the notes after them.", "substrate": {"formula": "RuIn3", "space_group": "P4_2/mnm", "lattice_lengths_A": [7.008, 7.008, 7.279], "face": "(100)", "cells_in_the_ending": 1, "outer_planes_before_relaxing": "In, RuIn₂ at 1.1 Å, RuIn₂ at 2.4 Å (the cut goes through a plane of In₂, and leaves it partly filled, with In)", "on_the_relaxed_bare_face": "each element's outermost atom lies at a depth of 0.0 Å for In and 1.1 Å for Ru", "hse06_gap_eV": 0.56, "r2scan_rvv10_gap_without_spin_orbit_coupling_eV": 0.38, "spin_orbit_coupling_included": true, "bare_ionisation_energy_eV": 4.48, "bare_electron_affinity_eV": 3.92}, "film": {"formula": "MgAu", "space_group": "Pm-3m", "lattice_lengths_A": [3.253, 3.253, 3.253], "face": "(100)", "cells_in_the_ending": 1, "outer_planes_before_relaxing": "Au, Mg at 1.6 Å", "on_the_relaxed_bare_face": "each element's outermost atom lies at a depth of 0.0 Å for Au and 1.5 Å for Mg", "note": "The lattice lengths are the unstrained crystal's, and the bare levels the strained film's.", "bare_work_function_eV": 4.79}, "fit": "5 cells of MgAu(100) on 1 of RuIn₃(100), with [02-1] along [010], in 51.0 Å² and 96 atoms; the film is strained by +0.1% and −3.7% in the plane and +3.1% along its normal", "values": {"electron_barrier_eV": 0.21, "hole_barrier_eV": 0.35, "work_of_separation_J_per_m2": 2.17, "shortest_distance_across_A": 2.71, "interface_dipole_eV": 0.65}, "standard_errors": {}, "definitions": {"electron_barrier_eV": "The substrate's conduction edge less the Fermi level.", "hole_barrier_eV": "The Fermi level less the substrate's valence edge.", "work_of_separation_J_per_m2": "The energy to part the interface into two relaxed slabs, with the film still strained.", "shortest_distance_across_A": "The shortest distance between an atom of the substrate and one of the film.", "interface_dipole_eV": "How far joining raises the film's levels against the substrate's, from where a common vacuum level puts them."}, "search": ["the learned potential PET-MAD, with D3's dispersion, relaxed 32 placings of 2 pairs of endings, and has a work of separation of 2.09 J/m² for this one", "RuIn₃ ends, before relaxing and in one cell of its face, in In, RuIn₂ at 1.1 Å, RuIn₂ at 2.4 Å (the cut goes through a plane of In₂, and leaves it partly filled, with In)", "MgAu ends, before relaxing and in one cell of its face, in Au, Mg at 1.6 Å"], "other_endings": ["in the same DFT with MgAu ending in Mg, Au at 1.6 Å, which ranks 0.35 J/m² behind: electron barrier 0.34 eV, hole barrier 0.22 eV, dipole −0.78 eV and work of separation 1.80 J/m², with a bare work function of 3.48 eV for MgAu and Mg–In nearest across (its joined cell's furthest atom, of In, moved 1.69 Å; less sure, for charge in r²SCAN's own bands, states deep in a bare slab's gap, a rearranged joined cell and a rearranged bare slab)"], "bonding": "shortest distance across 2.71 Å (Au–In, the film's atom first); contacts within 1.17 times their covalent radii and 0.7 Å of both atoms' shortest: Au–In 23.5 per nm² at 2.71–3.24 Å, Au–Ru 5.9 per nm² at 2.84–2.90 Å, Mg–In 2.0 per nm² at 3.02 Å, Mg–Ru 2.0 per nm² at 3.33 Å", "structure": {"cell_A": [[7.008, 0.0, 0.0], [0.0, 7.279, 0.0], [0.0, 0.0, 50.4]], "symbols": "In In In Ru Ru In In In In In In Ru Ru In In In In In In Ru Ru In In In In In In Ru Ru In In In In In In Ru Ru In In In In In In Ru Ru In In In In In In Ru Ru In In In Mg Au Mg Au Mg Au Mg Au Mg Au Mg Au Mg Au Mg Au Mg Au Mg Au Mg Au Mg Au Mg Au Mg Au Mg Au Mg Au Mg Au Mg Au Mg Au Mg Au", "substrate_atoms": 56, "positions_from_the_learned_potential_A": [[6.76, 3.64, 6.67], [2.44, 1.85, 7.82], [2.44, 5.42, 7.83], [4.46, 3.64, 7.95], [1.14, 7.28, 9.23], [5.97, 5.62, 8.94], [5.97, 1.66, 8.95], [3.54, 7.28, 10.26], [3.5, 3.64, 10.28], [1.05, 1.76, 11.32], [1.06, 5.52, 11.31], [5.92, 0.0, 11.35], [2.41, 3.64, 12.65], [4.59, 5.36, 12.66], [4.59, 1.92, 12.66], [0.0, 3.64, 13.74], [0.0, 0.0, 13.74], [2.42, 1.92, 14.83], [2.42, 5.36, 14.83], [4.6, 3.64, 14.84], [1.09, 0.0, 16.16], [5.92, 5.56, 16.16], [5.92, 1.72, 16.16], [3.5, 0.0, 17.25], [3.5, 3.64, 17.25], [1.09, 1.72, 18.34], [1.09, 5.56, 18.34], [5.92, 0.0, 18.34], [2.41, 3.64, 19.66], [4.59, 5.36, 19.66], [4.59, 1.92, 19.66], [0.0, 3.64, 20.75], [0.0, 0.0, 20.75], [2.42, 1.92, 21.84], [2.42, 5.36, 21.84], [4.6, 3.64, 21.84], [1.09, 0.0, 23.17], [5.92, 5.56, 23.17], [5.92, 1.72, 23.17], [3.5, 0.0, 24.26], [3.5, 3.64, 24.26], [1.09, 1.72, 25.34], [1.09, 5.56, 25.34], [5.92, 0.0, 25.35], [2.41, 3.62, 26.63], [4.68, 5.33, 26.63], [4.55, 1.9, 26.69], [0.01, 3.62, 27.74], [6.98, 0.06, 27.77], [2.54, 1.92, 29.07], [2.37, 5.64, 28.39], [4.58, 3.69, 28.85], [1.08, 7.21, 30.17], [5.9, 5.59, 30.15], [6.11, 1.88, 30.1], [2.87, 4.75, 30.95], [6.86, 2.59, 43.73], [6.16, 0.41, 42.19], [6.86, 2.59, 40.46], [6.16, 0.41, 38.8], [6.88, 2.6, 37.09], [6.3, 0.34, 35.35], [6.85, 2.63, 33.86], [6.22, 0.32, 32.36], [1.25, 6.96, 43.73], [0.55, 4.78, 42.19], [1.26, 6.96, 40.46], [0.56, 4.78, 38.8], [1.25, 6.94, 37.18], [0.52, 4.9, 35.37], [1.58, 7.03, 33.42], [0.49, 4.82, 32.3], [4.06, 1.14, 43.73], [3.36, 6.23, 42.19], [4.06, 1.14, 40.46], [3.36, 6.23, 38.8], [4.12, 1.12, 37.09], [3.27, 6.24, 35.44], [4.13, 1.23, 33.88], [3.58, 0.12, 31.44], [5.46, 5.51, 43.73], [4.76, 3.32, 42.19], [5.46, 5.51, 40.46], [4.76, 3.32, 38.8], [5.45, 5.55, 37.12], [4.76, 3.4, 35.55], [5.25, 5.51, 33.73], [4.81, 3.29, 32.12], [2.65, 4.05, 43.73], [1.96, 1.87, 42.19], [2.66, 4.05, 40.46], [1.96, 1.86, 38.8], [2.61, 4.04, 37.11], [1.96, 1.72, 35.47], [2.63, 3.92, 33.89], [1.66, 2.2, 31.85]], "relaxed_positions_A": [[6.76, 3.64, 6.67], [2.44, 1.85, 7.82], [2.44, 5.42, 7.83], [4.46, 3.64, 7.95], [1.14, 7.28, 9.23], [5.97, 5.62, 8.94], [5.97, 1.66, 8.95], [3.54, 7.28, 10.26], [3.5, 3.64, 10.28], [1.05, 1.76, 11.32], [1.06, 5.52, 11.31], [5.92, 0.0, 11.35], [2.41, 3.64, 12.65], [4.59, 5.36, 12.66], [4.59, 1.92, 12.66], [0.0, 3.64, 13.74], [0.0, 0.0, 13.74], [2.42, 1.92, 14.83], [2.42, 5.36, 14.83], [4.6, 3.64, 14.84], [1.09, 0.0, 16.16], [5.92, 5.56, 16.16], [5.92, 1.72, 16.16], [3.5, 0.0, 17.25], [3.5, 3.64, 17.25], [1.09, 1.72, 18.34], [1.09, 5.56, 18.34], [5.92, 0.0, 18.34], [2.41, 3.64, 19.66], [4.59, 5.36, 19.66], [4.59, 1.92, 19.66], [0.0, 3.64, 20.75], [0.0, 0.0, 20.75], [2.42, 1.92, 21.84], [2.42, 5.36, 21.84], [4.6, 3.64, 21.84], [1.09, 0.0, 23.17], [5.92, 5.56, 23.17], [5.92, 1.72, 23.17], [3.5, 0.0, 24.26], [3.5, 3.64, 24.26], [1.09, 1.72, 25.34], [1.09, 5.56, 25.34], [5.92, 0.0, 25.35], [2.42, 3.63, 26.66], [4.68, 5.31, 26.63], [4.54, 1.9, 26.69], [0.01, 3.61, 27.74], [6.98, 0.06, 27.78], [2.52, 1.96, 29.06], [2.35, 5.59, 28.45], [4.57, 3.71, 28.85], [1.11, 7.23, 30.16], [5.88, 5.62, 30.19], [6.08, 1.88, 30.12], [2.93, 4.77, 31.03], [6.87, 2.57, 43.67], [6.17, 0.39, 42.13], [6.87, 2.57, 40.4], [6.17, 0.39, 38.74], [6.89, 2.58, 37.07], [6.27, 0.31, 35.36], [6.9, 2.59, 33.89], [6.29, 0.33, 32.38], [1.26, 6.94, 43.67], [0.56, 4.76, 42.13], [1.26, 6.94, 40.4], [0.56, 4.76, 38.74], [1.25, 6.93, 37.15], [0.56, 4.9, 35.37], [1.6, 6.94, 33.44], [0.48, 4.74, 32.27], [4.06, 1.12, 43.67], [3.36, 6.21, 42.13], [4.07, 1.12, 40.4], [3.37, 6.21, 38.74], [4.12, 1.11, 37.08], [3.3, 6.23, 35.47], [4.12, 1.2, 33.86], [3.67, 0.1, 31.37], [5.46, 5.49, 43.67], [4.77, 3.3, 42.13], [5.47, 5.49, 40.4], [4.77, 3.3, 38.74], [5.47, 5.51, 37.1], [4.78, 3.37, 35.51], [5.27, 5.5, 33.72], [4.85, 3.26, 32.2], [2.66, 4.03, 43.67], [1.96, 1.85, 42.13], [2.66, 4.03, 40.4], [1.97, 1.85, 38.74], [2.62, 4.01, 37.09], [1.97, 1.7, 35.47], [2.64, 3.91, 33.92], [1.77, 2.13, 31.93]], "largest_force_eV_per_A": 0.032}, "notes_on_the_results": {"warnings": ["The slab of RuIn₃ carries a field, by which its levels are put 0.19 eV lower at the interface than in its middle. The values are less sure for that.", "Alone, the slab of RuIn₃ has states deep in its gap, as a face that isn't fully reconstructed does. Its bare levels, the dipole and the work may therefore be far from a real surface's, and so may the line-up where the crystals hardly bond.", "The joined cell has rearranged, moving an atom of In in RuIn₃ by 1.3 Å and an atom of Au in MgAu by 1.4 Å, and another search could end elsewhere.", "Alone, the slab of RuIn₃ has rearranged, moving an atom of In by 3.6 Å. Its bare levels are that slab's, and the work is measured against it."]}, "run_times": ["structure search with the learned potential PET-MAD and D3 (96 atoms): 161 s on 16 vCPUs (AMD EPYC).", "r²SCAN+rVV10 potentials and edges of a bulk crystal in our DFT code (16 atoms): 7 s on 16 vCPUs (AMD EPYC).", "HSE06 band edges of a bulk crystal in our DFT code (16 atoms): 5 s on 60 vCPUs (AMD EPYC).", "r²SCAN+rVV10 relaxation of a slab in our DFT code, 5 runs (40 to 96 atoms): 44 to 354 s each on 16 vCPUs (Intel Xeon).", "r²SCAN+rVV10 single point of a slab in our DFT code, 2 runs (96 atoms): 148 to 265 s each on 60 vCPUs (AMD EPYC, Intel Xeon).", "r²SCAN+rVV10 single point of a slab in our DFT code, 3 runs (40 to 56 atoms): 29 to 118 s each on 16 vCPUs (AMD EPYC)."]}